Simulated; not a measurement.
{"material": "amorphous Si₈₈Ta₁₂ oxide", "family": "silicate, aluminate and oxynitride glasses", "design": {"Al": 0, "Mg": 0, "Sr": 0, "La": 0, "Y": 0, "Sc": 0, "Ta": 12, "Ti": 0, "nitrogen": 0}, "nominal_atomic_percent": {"Si": 28.76, "Ta": 3.92, "O": 67.32}, "method": "One small cell of this glass, which a learned potential quenched from the melt. r²SCAN in the DFT code relaxed the atoms without spin, in a cell whose volume the potential had set, and HSE06 was run on the result. A gap lies between a cell's highest filled and lowest empty levels at Γ, so tail and defect states count. The formation energy is from the elements' crystals and O₂ and N₂ molecules, with no correction. The quench is many orders of magnitude faster than any real melt's, and the glass has no hydrogen or pores, so a deposited film may be denser or lighter. This composition may crystallise or unmix when it is really melted.", "check_against_measurements": "None of these values has been checked against measurements.", "atoms_in_the_cell": {"O": 54, "Si": 22, "Ta": 4}, "shows_crystalline_order": false, "formation_energy_ev_per_atom": -2.891, "r2scan_gap_ev": 4.684, "hse06_gap_ev": 5.825, "relaxation": {"converged": true, "steps": 9, "energy_change_ev": -0.098, "largest_force_left_ev_per_angstrom": 0.018}, "structure_from_the_learned_potential": {"cubic_cell_side_angstrom": 10.717, "positions_angstrom": {"O": [[7.289, 8.379, 3.593], [4.657, 1.513, 0.825], [3.842, 6.38, 1.636], [10.054, 0.411, 7.795], [2.052, 9.203, 6.263], [7.308, 5.866, 3.63], [2.844, 8.907, 1.692], [5.414, 8.508, 1.965], [1.557, 4.202, 9.525], [0.995, 1.69, 10.207], [0.623, 5.875, 0.565], [1.257, 9.637, 3.771], [5.782, 10.442, 10.038], [3.273, 9.507, 8.786], [5.906, 2.422, 9.75], [5.297, 10.064, 5.452], [9.84, 4.156, 4.333], [2.092, 6.788, 9.218], [8.74, 6.064, 1.305], [3.349, 6.822, 6.819], [0.01, 6.098, 6.213], [0.967, 2.443, 7.683], [10.161, 9.322, 5.779], [8.86, 9.213, 9.447], [7.193, 3.449, 4.845], [10.139, 8.148, 0.912], [3.611, 0.013, 3.475], [7.83, 9.39, 1.221], [6.534, 7.663, 5.868], [8.659, 1.831, 3.497], [0.855, 0.788, 5.643], [4.792, 4.392, 5.501], [4.543, 8.1, 10.392], [7.903, 3.749, 2.01], [10.092, 10.608, 0.498], [4.151, 4.097, 0.441], [10.641, 6.433, 3.003], [2.073, 6.803, 4.392], [3.282, 2.399, 9.244], [5.137, 1.887, 4.499], [9.41, 2.305, 6.066], [5.521, 8.862, 7.929], [4.908, 6.788, 4.187], [2.125, 4.436, 4.857], [10.03, 2.241, 1.373], [7.481, 1.375, 0.952], [1.558, 0.584, 1.797], [0.382, 8.14, 7.934], [6.234, 10.705, 3.03], [6.24, 5.566, 1.224], [8.766, 7.475, 7.387], [7.559, 9.956, 6.804], [5.025, 4.104, 2.985], [10.367, 5.794, 8.833]], "Si": [[5.587, 3.446, 4.434], [8.762, 2.952, 4.704], [2.334, 10.143, 2.66], [4.1, 7.955, 1.243], [0.894, 9.897, 5.324], [5.061, 0.311, 4.129], [9.184, 9.311, 0.316], [7.576, 5.314, 2.094], [10.668, 1.532, 6.778], [6.734, 9.295, 2.391], [4.392, 2.696, 10.387], [1.018, 5.682, 9.741], [6.518, 7.141, 4.321], [4.766, 5.023, 1.629], [8.499, 2.254, 1.922], [0.353, 1.098, 0.83], [1.67, 2.66, 9.134], [6.107, 1.153, 0.084], [6.189, 9.144, 6.473], [10.233, 6.646, 1.454], [10.183, 6.778, 7.586], [4.839, 9.297, 9.334]], "Ta": [[9.203, 9.415, 7.522], [2.357, 8.151, 7.826], [0.564, 5.479, 4.528], [3.536, 5.873, 5.181]]}}, "structure_relaxed_by_dft": {"cubic_cell_side_angstrom": 10.717, "positions_angstrom": {"O": [[7.272, 8.376, 3.62], [4.655, 1.545, 0.812], [3.843, 6.364, 1.62], [10.037, 0.414, 7.764], [2.042, 9.207, 6.306], [7.284, 5.865, 3.646], [2.838, 8.887, 1.684], [5.407, 8.501, 1.971], [1.52, 4.18, 9.555], [0.989, 1.651, 10.192], [0.61, 5.837, 0.587], [1.273, 9.635, 3.785], [5.768, 10.45, 10.047], [3.242, 9.51, 8.832], [5.898, 2.42, 9.716], [5.327, 10.058, 5.423], [9.838, 4.168, 4.359], [2.064, 6.765, 9.22], [8.747, 6.107, 1.355], [3.372, 6.824, 6.862], [0.065, 6.089, 6.264], [0.969, 2.449, 7.671], [10.173, 9.317, 5.791], [8.872, 9.221, 9.445], [7.188, 3.445, 4.827], [10.174, 8.142, 0.877], [3.63, 10.698, 3.455], [7.833, 9.359, 1.217], [6.496, 7.637, 5.882], [8.673, 1.831, 3.489], [0.861, 0.785, 5.64], [4.757, 4.391, 5.44], [4.549, 8.091, 10.387], [7.919, 3.758, 2.014], [10.06, 10.616, 0.531], [4.177, 4.123, 0.388], [10.692, 6.457, 3.01], [2.073, 6.844, 4.461], [3.271, 2.394, 9.245], [5.147, 1.88, 4.451], [9.421, 2.308, 6.049], [5.476, 8.888, 7.917], [4.883, 6.816, 4.174], [2.105, 4.472, 4.864], [10.047, 2.253, 1.375], [7.471, 1.397, 0.94], [1.56, 0.563, 1.792], [0.38, 8.151, 7.959], [6.252, 10.698, 3.002], [6.261, 5.589, 1.209], [8.784, 7.473, 7.363], [7.56, 9.917, 6.816], [5.054, 4.096, 2.936], [10.34, 5.799, 8.859]], "Si": [[5.579, 3.448, 4.407], [8.76, 2.956, 4.694], [2.339, 10.125, 2.657], [4.1, 7.939, 1.241], [0.902, 9.895, 5.336], [5.078, 0.305, 4.099], [9.193, 9.3, 0.312], [7.578, 5.329, 2.108], [10.674, 1.534, 6.769], [6.742, 9.272, 2.396], [4.397, 2.711, 10.361], [0.989, 5.665, 9.752], [6.494, 7.134, 4.326], [4.798, 5.021, 1.591], [8.51, 2.26, 1.916], [0.348, 1.091, 0.834], [1.659, 2.647, 9.129], [6.097, 1.175, 0.075], [6.179, 9.128, 6.466], [10.254, 6.652, 1.473], [10.188, 6.781, 7.604], [4.823, 9.305, 9.344]], "Ta": [[9.214, 9.409, 7.52], [2.356, 8.143, 7.853], [0.56, 5.498, 4.551], [3.526, 5.921, 5.202]]}}, "run_times": ["a learned potential's quench at 7 K/ps in LAMMPS, 4 melts to a run, 4 runs (401 atoms): 4,450 to 4,543 s each on 4 vCPUs (AMD EPYC).", "a learned potential's quench of 6 small cells in LAMMPS (83 atoms): 242 s on 4 vCPUs (AMD EPYC).", "r²SCAN relaxation, 6 runs (79 to 83 atoms): 45 to 118 s each on 16 vCPUs (AMD EPYC, Intel Xeon).", "r²SCAN single point, 6 runs (79 to 83 atoms): 9 to 10 s each on 16 vCPUs (AMD EPYC).", "HSE06 single point, 6 runs (79 to 83 atoms): 19 to 29 s each on 16 vCPUs (AMD EPYC, Intel Xeon)."]}